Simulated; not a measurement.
{"formula": "Ti4Mn3Al", "space_group": "P4/mmm", "property": "magnetic ordering temperature, exchange couplings and magnons", "method": {"name": "r²SCAN linear response, with a classical Monte Carlo", "program": "The DFT code and UppASD 6.0.2"}, "notes": ["The spins are turned slightly, with all the electrons free to relax, and the energy is mapped on E = −Σ J e·e over pairs of unit vectors, so a positive J favours parallel spins.", "The Curie–Weiss temperature is much rougher than an ordering temperature, and can have the wrong sign where couplings compete.", "A coupling's neighbours are the number of such pairs that an atom of its first site has, on average.", "An element's sites are numbered as they come in the structure.", "The remaining notes are on the crystal's structure and ground state.", "r²SCAN can give a metal moments that are too large, or that the real one lacks, and can choose the wrong order."], "caution": "The crystal's structure or ground state is in some doubt; see the notes after the results.", "values": {"curie_temperature_K": 652, "mean_field_temperature_K": 1040, "curie_weiss_temperature_K": 989, "model_keeps_the_order": true, "magnon_bandwidth_meV": 585, "spin_wave_stiffness_meV_Å2": 1300, "exchange_stiffness_pJ_per_m": 7.3, "mean_spins_with_what_they_induce_μB": {"Mn1": 1.56, "Mn2": 0.49}, "chief_couplings": [{"pair": "Mn1–Mn1", "distance_Å": 3.04, "neighbours": 4, "J_meV": 46.7}, {"pair": "Mn1–Mn1", "distance_Å": 4.3, "neighbours": 4, "J_meV": 6.3}, {"pair": "Mn1–Mn1", "distance_Å": 6.09, "neighbours": 4, "J_meV": 11.6}, {"pair": "Mn1–Mn1", "distance_Å": 9.13, "neighbours": 4, "J_meV": -3.4}, {"pair": "Mn2–Mn2", "distance_Å": 3.04, "neighbours": 4, "J_meV": 4.2}, {"pair": "Mn1–Mn2", "distance_Å": 3.07, "neighbours": 2, "J_meV": 6.5}, {"pair": "Mn1–Mn2", "distance_Å": 4.33, "neighbours": 8, "J_meV": 3.3}, {"pair": "Mn1–Mn2", "distance_Å": 10.18, "neighbours": 8, "J_meV": 0.24}]}, "structure": {"cell": {"a": 3.043, "c": 12.296}, "sites": [["Ti", "2g", 0, 0, 0.1308], ["Ti", "2g", 0, 0, 0.359], ["Mn", "1c", 0.5, 0.5, 0], ["Mn", "2h", 0.5, 0.5, 0.25], ["Al", "1d", 0.5, 0.5, 0.5]], "relaxed_in": "r²SCAN", "starting_structure": "a guess, made by putting other elements into another crystal's structure, and relaxing or resizing it with learned potentials"}, "ground_state": {"method": "r²SCAN", "program": "dft", "energy_above_hull_meV_per_atom": 24, "magnetic_order": "ferrimagnetic", "kind_of_order_is_decided_in_this_method": false}, "notes_on_the_results": {"notes": ["In this calculation it is a metal. The moments on Ti1 (0.75 μB) and Ti2 (0.25 μB) count as induced, and not as spins. Induced moments are by Hirshfeld's partitioning. The spins of Mn2 are given the atoms' own moments, by Hirshfeld's partitioning, since the DFT code's figure for the moment that turns with each is much smaller, or of the other sign. The magnons depend on that choice, and are rough.", "All of one atom's couplings add up to: Mn1 +325, Mn2 +56.3 meV. The model fades them out between 12 and 24 Å, and each sum is of the faded ones, though the chief couplings are given whole.", "In the model this order is stable against every small turn, so no spiral, canting or other order lies lower.", "Near its ordering temperature its more weakly coupled spins have lost most of their order, which loosens the ties among the rest. So that temperature is from a second Monte Carlo, on a larger sample that is shaped for the stiffness left there. It is only an estimate, and may be the temperature at which the order spreads across one of that sample's layers. Pairs with the small moments of Mn2 carry 39% of the couplings. Such moments change their size as they turn, which the model leaves out, so the temperatures are rough.", "The magnons are from linear spin-wave theory without anisotropy. Their stiffness is the geometric mean of three principal values that run from 720 to 1700 meV Å². The stiffness is for the crystal's own net moment, which is 0.62 times the sum of the model's spins. The higher magnons would be broadened by the electrons' spin flips.", "The response is on a k-mesh of 784 points, with a smearing of 0.1 eV.", "A metal's distant couplings converge slowly. In our test on 142 metals of up to 16 atoms, by the force theorem, a k-mesh 1.5 times as fine, with the couplings faded out by 36 Å, changed the mean-field temperature by a median 1%. It changed those stiffnesses and magnon speeds that we would give as values by a median 3%, and one in ten by over 14%, and it reversed the order's stability against small turns in 9 of the metals.", "The remaining notes are on the crystal's structure and ground state.", "The magnetic order is undecided, since the lowest states are too close to rank with confidence."]}, "run_times": {"this_property": ["r²SCAN single point (8 atoms, 243 k-points, spin-polarised, light settings): 11 s on 4 vCPUs (AMD EPYC).", "r²SCAN single point with exchange couplings (8 atoms, 784 k-points, spin-polarised): 15 min on 8 vCPUs (Intel Xeon).", "UppASD, classical Heisenberg Monte Carlo temperature scan with the model's ground state and spin waves (3 spins and 2,295 couplings per cell, supercells of some thousands of spins): 14 min on 4 vCPUs (AMD EPYC).", "UppASD, classical Heisenberg Monte Carlo temperature scan on a larger sample (a supercell of some tens of thousands of spins): 9.6 min on 16 vCPUs (AMD EPYC).", "Together these used 5.4 vCPU-hours."]}}